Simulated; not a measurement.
{"series": "The slip by 1/2[1 -1 0] on (1 1 1), in the shuffle set in diamond-cubic Ge, by free carriers", "what_changes": "the free carriers", "about": "These values are gathered from the members' own records, and the series may have further members that aren't given here. A pair of members is compared in the methods that have both. The methods disagree on it if two put it in opposite orders, each by more than any stated margin, and it's otherwise too close to tell if one is within that margin. Signs are counted likewise. A percentage is null where the mean size is within the margin. Agreement between methods doesn't show that they're right.", "quantities": [{"quantity": "the highest energy on the straight path, in mJ/m²", "methods_and_checks": [{"for": ["10×10²⁰ free electrons per cm³", "2×10²⁰ free electrons per cm³", "2×10²⁰ free holes per cm³", "10×10²⁰ free holes per cm³"], "about": "r²SCAN relaxed a member in the DFT code, with plane waves and PAW, and any other functional is a single point on that structure, scaled to its own volume but for HSE06 and TASK. The carriers have a uniform background of opposite charge in place of dopants, in the neutral crystal's lattice. The smearing weakens their binding, and a deep level can draw only on the carriers of this short cell. The energy of slip hasn't been checked against measurements. The effect of strain or of carriers hasn't been checked against measurements."}, {"for": ["none"], "about": "r²SCAN relaxed a member in the DFT code, with plane waves and PAW, and any other functional is a single point on that structure, scaled to its own volume but for HSE06 and TASK. The energy of slip hasn't been checked against measurements."}], "members": [{"member": "10×10²⁰ free electrons per cm³", "note": "In HSE06 the DFT code warned of gap_may_close. That is a numerical caution on a cell with little or no gap, and not a finding.", "r2SCAN": 1171.0, "HSE06": 1188.0, "PBEsol": 957.0, "LDA": 990.0}, {"member": "2×10²⁰ free electrons per cm³", "note": "In HSE06 the DFT code warned of gap_may_close. That is a numerical caution on a cell with little or no gap, and not a finding.", "r2SCAN": 1442.0, "HSE06": 1518.0, "PBEsol": 1155.0, "LDA": 1195.0}, {"member": "none", "note": "In HSE06 the DFT code warned of gap_may_close. That is a numerical caution on a cell with little or no gap, and not a finding.", "r2SCAN": 1513.0, "HSE06": 1602.0, "PBEsol": 1204.0, "LDA": 1249.0}, {"member": "2×10²⁰ free holes per cm³", "note": "In HSE06 the DFT code warned of gap_may_close. That is a numerical caution on a cell with little or no gap, and not a finding.", "r2SCAN": 1511.0, "HSE06": 1596.0, "PBEsol": 1205.0, "LDA": 1249.0}, {"member": "10×10²⁰ free holes per cm³", "r2SCAN": 1511.0, "HSE06": 1575.0, "PBEsol": 1219.0, "LDA": 1267.0}], "agreement": {"margin": 5.0, "all methods": {"on_each_member's_sign": {"agree": 5, "disagree": 0}, "on_each_pair's_order": {"agree": 7, "disagree": 2, "too_close_to_tell": 1}}, "HSE06 against r2SCAN": {"on_each_member's_sign": {"agree": 5, "disagree": 0}, "on_each_pair's_order": {"agree": 7, "disagree": 0, "too_close_to_tell": 3}, "mean_difference": 66.2, "mean_absolute_difference_as_percent_of_the_mean_size": 4.6, "mean_absolute_difference_in_changes_between_members_as_percent_of_their_mean_size": 21.9}, "PBEsol against r2SCAN": {"on_each_member's_sign": {"agree": 5, "disagree": 0}, "on_each_pair's_order": {"agree": 7, "disagree": 0, "too_close_to_tell": 3}, "mean_difference": -282.0, "mean_absolute_difference_as_percent_of_the_mean_size": 19.7, "mean_absolute_difference_in_changes_between_members_as_percent_of_their_mean_size": 27.8}, "LDA against r2SCAN": {"on_each_member's_sign": {"agree": 5, "disagree": 0}, "on_each_pair's_order": {"agree": 7, "disagree": 0, "too_close_to_tell": 3}, "mean_difference": -240.0, "mean_absolute_difference_as_percent_of_the_mean_size": 16.8, "mean_absolute_difference_in_changes_between_members_as_percent_of_their_mean_size": 24.4}}}, {"quantity": "the highest energy on the path that relaxes sideways, in mJ/m²", "methods_and_checks": [{"for": ["10×10²⁰ free electrons per cm³", "2×10²⁰ free electrons per cm³", "2×10²⁰ free holes per cm³", "10×10²⁰ free holes per cm³"], "about": "r²SCAN relaxed a member in the DFT code, with plane waves and PAW, and any other functional is a single point on that structure, scaled to its own volume but for HSE06 and TASK. The carriers have a uniform background of opposite charge in place of dopants, in the neutral crystal's lattice. The smearing weakens their binding, and a deep level can draw only on the carriers of this short cell. The energy of slip hasn't been checked against measurements. The effect of strain or of carriers hasn't been checked against measurements."}, {"for": ["none"], "about": "r²SCAN relaxed a member in the DFT code, with plane waves and PAW, and any other functional is a single point on that structure, scaled to its own volume but for HSE06 and TASK. The energy of slip hasn't been checked against measurements."}], "members": [{"member": "10×10²⁰ free electrons per cm³", "note": "In HSE06 the DFT code warned of gap_may_close. That is a numerical caution on a cell with little or no gap, and not a finding.", "r2SCAN": 1091.0, "HSE06": 1116.0, "PBEsol": 866.0, "LDA": 892.0}, {"member": "2×10²⁰ free electrons per cm³", "note": "In HSE06 the DFT code warned of gap_may_close. That is a numerical caution on a cell with little or no gap, and not a finding.", "r2SCAN": 1369.0, "HSE06": 1448.0, "PBEsol": 1075.0, "LDA": 1110.0}, {"member": "none", "note": "In HSE06 the DFT code warned of gap_may_close. That is a numerical caution on a cell with little or no gap, and not a finding.", "r2SCAN": 1437.0, "HSE06": 1527.0, "PBEsol": 1122.0, "LDA": 1160.0}, {"member": "2×10²⁰ free holes per cm³", "note": "In HSE06 the DFT code warned of gap_may_close. That is a numerical caution on a cell with little or no gap, and not a finding.", "r2SCAN": 1441.0, "HSE06": 1526.0, "PBEsol": 1131.0, "LDA": 1169.0}, {"member": "10×10²⁰ free holes per cm³", "r2SCAN": 1448.0, "HSE06": 1516.0, "PBEsol": 1152.0, "LDA": 1195.0}], "agreement": {"margin": 5.0, "all methods": {"on_each_member's_sign": {"agree": 5, "disagree": 0}, "on_each_pair's_order": {"agree": 7, "disagree": 2, "too_close_to_tell": 1}}, "HSE06 against r2SCAN": {"on_each_member's_sign": {"agree": 5, "disagree": 0}, "on_each_pair's_order": {"agree": 7, "disagree": 2, "too_close_to_tell": 1}, "mean_difference": 69.4, "mean_absolute_difference_as_percent_of_the_mean_size": 5.1, "mean_absolute_difference_in_changes_between_members_as_percent_of_their_mean_size": 18.7}, "PBEsol against r2SCAN": {"on_each_member's_sign": {"agree": 5, "disagree": 0}, "on_each_pair's_order": {"agree": 9, "disagree": 0, "too_close_to_tell": 1}, "mean_difference": -288.0, "mean_absolute_difference_as_percent_of_the_mean_size": 21.2, "mean_absolute_difference_in_changes_between_members_as_percent_of_their_mean_size": 24.9}, "LDA against r2SCAN": {"on_each_member's_sign": {"agree": 5, "disagree": 0}, "on_each_pair's_order": {"agree": 9, "disagree": 0, "too_close_to_tell": 1}, "mean_difference": -252.0, "mean_absolute_difference_as_percent_of_the_mean_size": 18.6, "mean_absolute_difference_in_changes_between_members_as_percent_of_their_mean_size": 22.3}}}]}